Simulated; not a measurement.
{"series": "Selective deposition: MoO₂Cl₂ [dichlorodioxomolybdenum] on a layer of hexyne [3-hexyne] on each surface", "what_changes": "the surface", "about": "These values are gathered from the members' own records, and the series may have further members that aren't given here. A pair of members is compared in the methods that have both. The methods disagree on it if two put it in opposite orders, each by more than any stated margin, and it's otherwise too close to tell if one is within that margin. Signs are counted likewise. A percentage is null where the mean size is within the margin. Agreement between methods doesn't show that they're right.", "quantities": [{"quantity": "the whole precursor's adsorption energy on the full layer, in eV", "methods_and_checks": ["Plane-wave PAW DFT on slabs in the DFT code. Learned potentials proposed the structures, r²SCAN+rVV10 converged them, and any other method is a single point on those. Energies have no zero-point terms. Each member has the fastest of its searched reactions, by transition-state theory at 250 °C and 10 Pa, so the sort can change along the series. A product can fall back until its by-product leaves, or until a further step uses it up, which is assumed to take a second. An H atom that splits off an arriving molecule on a metal is assumed not to return. The layer is one packing in a small periodic cell, on an ideal slab, and a missing molecule repeats in every cell. A real layer has a range of gaps, and boundaries and dirt, and can spread aside to make room. A co-reactant can also change it, as by hydrolysing a silane's remaining ligands. So these numbers don't say whether a real film grows. No barrier in a layer has been checked against a measurement. Forty cases on layers were searched again, from another seed and with twice the effort. In r²SCAN+rVV10, 76 bound states moved by 0.06 eV on average (5% of the binding), and three were lower by 0.2 to 0.9 eV. 126 reactions' tops moved by 0.15 eV (13% of their mean distance from the gas's level): 12 were lower by 0.2 to 1.3 eV, and 14 higher by 0.2 to 1.0. So the fastest rate at 250 °C moved over a hundredfold on 17 of 75 faces. Both searches share their potentials and their rules for sites, and can miss the same path. These are calculated steps on ideal slabs, and no forecast of whether or where a film grows, even where the methods agree. A rule that we built on such steps called 22 of 50 published cases of selective deposition rightly (44%), where always saying “no selectivity” gets 25."], "members": [{"member": "amorphous HfO₂ with 6.7 OH per nm²", "r²SCAN+rVV10": -0.44, "rev-vdW-DF2": -0.32, "optB88-vdW": -0.51, "HSE06-D3(BJ)": -0.5}, {"member": "amorphous MoO₃ with 4.1 OH per nm² (a model of molybdenum's native oxide)", "r²SCAN+rVV10": -0.73, "rev-vdW-DF2": -0.57, "optB88-vdW": -0.78, "HSE06-D3(BJ)": -0.73}, {"member": "amorphous Ta₂O₅ with 4.7 OH per nm²", "r²SCAN+rVV10": -0.58, "rev-vdW-DF2": -0.31, "optB88-vdW": -0.58, "HSE06-D3(BJ)": -0.66}, {"member": "amorphous TiO₂ with 4.1 OH per nm²", "r²SCAN+rVV10": -0.75, "rev-vdW-DF2": -0.54, "optB88-vdW": -0.69, "HSE06-D3(BJ)": -0.8}, {"member": "amorphous WO₃ with 4.1 OH per nm² (a model of tungsten's native oxide)", "r²SCAN+rVV10": -0.51, "rev-vdW-DF2": -0.44, "optB88-vdW": -0.66, "HSE06-D3(BJ)": -0.65}, {"member": "bare C54-TiSi₂(001)", "r²SCAN+rVV10": -3.19, "rev-vdW-DF2": -2.79, "optB88-vdW": -2.95}, {"member": "bare Co(0001)", "r²SCAN+rVV10": -0.84, "rev-vdW-DF2": -0.38, "optB88-vdW": -0.48}, {"member": "bare Cu(111)", "note": "No sound bound state of the whole precursor was found."}, {"member": "bare Mo(110)", "note": "It's held by a transfer of charge, with no bond, and so this depends on its coverage.", "r²SCAN+rVV10": -0.68, "rev-vdW-DF2": -0.56, "optB88-vdW": -0.74}, {"member": "bare Pt(111)", "r²SCAN+rVV10": -0.73, "rev-vdW-DF2": -0.64, "optB88-vdW": -0.83}, {"member": "bare TiN(100)", "r²SCAN+rVV10": -3.56, "rev-vdW-DF2": -2.8, "optB88-vdW": -2.97}, {"member": "bare W(110)", "r²SCAN+rVV10": -0.61, "rev-vdW-DF2": -0.51, "optB88-vdW": -0.68}, {"member": "bare cubic TaN(100), distorted", "note": "It binds more strongly beyond a barrier to its entry. It's held by a transfer of charge, with no bond, and so this depends on its coverage. Our TaN(100) has only three planes, which may be too few. ", "r²SCAN+rVV10": -0.76, "rev-vdW-DF2": -0.62, "optB88-vdW": -0.81}, {"member": "wurtzite CoO(0001) with 5.7 bridging OH per nm² (a model of cobalt's native oxide)", "note": "On the cobalt oxide, rev-vdW-DF2 and optB88-vdW nearly close the slab's gap (to 0.1 and 0.2 eV, against 0.9 in r²SCAN+rVV10 and 2.6 in HSE06-D3(BJ)), so their values there deserve less trust. For two layers' loss by heat they put the products 0.4 to 1.1 eV (18 to 36%) below r²SCAN+rVV10's, where HSE06-D3(BJ) put them 0.3 eV above.", "r²SCAN+rVV10": -0.49, "rev-vdW-DF2": -0.48, "optB88-vdW": -0.65, "HSE06-D3(BJ)": -0.4}]}, {"quantity": "the energy of the fastest reaction's top on the full layer, from the reactants, in eV", "methods_and_checks": ["Plane-wave PAW DFT on slabs in the DFT code. Learned potentials proposed the structures, r²SCAN+rVV10 converged them, and any other method is a single point on those. Energies have no zero-point terms. Each member has the fastest of its searched reactions, by transition-state theory at 250 °C and 10 Pa, so the sort can change along the series. A product can fall back until its by-product leaves, or until a further step uses it up, which is assumed to take a second. An H atom that splits off an arriving molecule on a metal is assumed not to return. The layer is one packing in a small periodic cell, on an ideal slab, and a missing molecule repeats in every cell. A real layer has a range of gaps, and boundaries and dirt, and can spread aside to make room. A co-reactant can also change it, as by hydrolysing a silane's remaining ligands. So these numbers don't say whether a real film grows. No barrier in a layer has been checked against a measurement. Forty cases on layers were searched again, from another seed and with twice the effort. In r²SCAN+rVV10, 76 bound states moved by 0.06 eV on average (5% of the binding), and three were lower by 0.2 to 0.9 eV. 126 reactions' tops moved by 0.15 eV (13% of their mean distance from the gas's level): 12 were lower by 0.2 to 1.3 eV, and 14 higher by 0.2 to 1.0. So the fastest rate at 250 °C moved over a hundredfold on 17 of 75 faces. Both searches share their potentials and their rules for sites, and can miss the same path. These are calculated steps on ideal slabs, and no forecast of whether or where a film grows, even where the methods agree. A rule that we built on such steps called 22 of 50 published cases of selective deposition rightly (44%), where always saying “no selectivity” gets 25."], "members": [{"member": "amorphous HfO₂ with 6.7 OH per nm²", "note": "O–H* + MoO₂Cl₂ → O–MoO₂Cl* + HCl. Somewhere on its path other bonds changed too, or an inhibitor was pushed up.", "r²SCAN+rVV10": 0.26, "rev-vdW-DF2": 0.44, "optB88-vdW": 0.18, "HSE06-D3(BJ)": 0.25}, {"member": "amorphous MoO₃ with 4.1 OH per nm² (a model of molybdenum's native oxide)", "note": "O–H* + MoO₂Cl₂ → O–MoO₂Cl* + HCl. Its top is a constrained structure, and no saddle. Its products apart lie higher still.", "r²SCAN+rVV10": 0.13, "rev-vdW-DF2": 0.25, "optB88-vdW": 0.03, "HSE06-D3(BJ)": 0.35}, {"member": "amorphous Ta₂O₅ with 4.7 OH per nm²", "note": "O–H* + MoO₂Cl₂ → O–MoO₂Cl* + HCl. Somewhere on its path other bonds changed too, or an inhibitor was pushed up.", "r²SCAN+rVV10": 0.03, "rev-vdW-DF2": 0.16, "optB88-vdW": -0.06, "HSE06-D3(BJ)": 0.05}, {"member": "amorphous TiO₂ with 4.1 OH per nm²", "note": "O–H* + MoO₂Cl₂ → O–MoO₂Cl* + HCl. Somewhere on its path other bonds changed too, or an inhibitor was pushed up.", "r²SCAN+rVV10": -0.48, "rev-vdW-DF2": -0.29, "optB88-vdW": -0.56, "HSE06-D3(BJ)": -0.73}, {"member": "amorphous WO₃ with 4.1 OH per nm² (a model of tungsten's native oxide)", "note": "O–H* + MoO₂Cl₂ → O–MoO₂Cl* + HCl. Its top is a constrained structure, and no saddle.", "r²SCAN+rVV10": 1.01, "rev-vdW-DF2": 1.3, "optB88-vdW": 1.04, "HSE06-D3(BJ)": 1.24}, {"member": "bare C54-TiSi₂(001)", "note": "MoO₂Cl₂ → MoOCl₂* + O*. Its top is a constrained structure, and no saddle. The single point of the reaction's top lies 0.14 eV below the run that made its structure, so the two are probably in different electronic states.", "r²SCAN+rVV10": -2.31, "rev-vdW-DF2": -1.85, "optB88-vdW": -2.03}, {"member": "bare Co(0001)", "note": "No attack on the inhibitor was searched, since none of the usual sorts suits it and this precursor. The products of scission of its Mo–Cl bond didn't keep their bonds as DFT relaxed them. The products of scission of its Mo–O bond didn't keep their bonds as DFT relaxed them."}, {"member": "bare Cu(111)", "note": "MoO₂Cl₂ → MoO₂Cl* + Cl*. Its top is a constrained structure, and no saddle.", "r²SCAN+rVV10": -1.44, "rev-vdW-DF2": -0.94, "optB88-vdW": -1.17}, {"member": "bare Mo(110)", "note": "MoO₂Cl₂ → MoO₂Cl* + Cl*. Its top is a constrained structure, and no saddle.", "r²SCAN+rVV10": -0.31, "rev-vdW-DF2": 0.16, "optB88-vdW": -0.1}, {"member": "bare Pt(111)", "note": "MoO₂Cl₂ → MoO₂Cl* + Cl*.", "r²SCAN+rVV10": 1.36, "rev-vdW-DF2": 1.64, "optB88-vdW": 1.48}, {"member": "bare TiN(100)", "note": "No attack on the inhibitor was searched, since none of the usual sorts suits it and this precursor. The products of scission of its Mo–Cl bond didn't keep their bonds as DFT relaxed them."}, {"member": "bare W(110)", "note": "MoO₂Cl₂ → MoOCl₂* + O*. Its top is a constrained structure, and no saddle.", "r²SCAN+rVV10": -0.4, "rev-vdW-DF2": 0.05, "optB88-vdW": -0.14}, {"member": "bare cubic TaN(100), distorted", "note": "MoO₂Cl₂ → MoO₂Cl₂*, between the inhibitors. Its top is a constrained structure, and no saddle. Our TaN(100) has only three planes, which may be too few. ", "r²SCAN+rVV10": -0.52, "rev-vdW-DF2": -0.13, "optB88-vdW": -0.37}, {"member": "wurtzite CoO(0001) with 5.7 bridging OH per nm² (a model of cobalt's native oxide)", "note": "O–H* + MoO₂Cl₂ → O–MoO₂Cl* + HCl. Somewhere on its path other bonds changed too, or an inhibitor was pushed up. On the cobalt oxide, rev-vdW-DF2 and optB88-vdW nearly close the slab's gap (to 0.1 and 0.2 eV, against 0.9 in r²SCAN+rVV10 and 2.6 in HSE06-D3(BJ)), so their values there deserve less trust. For two layers' loss by heat they put the products 0.4 to 1.1 eV (18 to 36%) below r²SCAN+rVV10's, where HSE06-D3(BJ) put them 0.3 eV above.", "r²SCAN+rVV10": 0.65, "rev-vdW-DF2": 0.78, "optB88-vdW": 0.58, "HSE06-D3(BJ)": 0.65}]}, {"quantity": "the whole precursor's adsorption energy on the layer with one molecule missing, in eV", "methods_and_checks": ["Plane-wave PAW DFT on slabs in the DFT code. Learned potentials proposed the structures, r²SCAN+rVV10 converged them, and any other method is a single point on those. Energies have no zero-point terms. Each member has the fastest of its searched reactions, by transition-state theory at 250 °C and 10 Pa, so the sort can change along the series. A product can fall back until its by-product leaves, or until a further step uses it up, which is assumed to take a second. An H atom that splits off an arriving molecule on a metal is assumed not to return. The layer is one packing in a small periodic cell, on an ideal slab, and a missing molecule repeats in every cell. A real layer has a range of gaps, and boundaries and dirt, and can spread aside to make room. A co-reactant can also change it, as by hydrolysing a silane's remaining ligands. So these numbers don't say whether a real film grows. No barrier in a layer has been checked against a measurement. Forty cases on layers were searched again, from another seed and with twice the effort. In r²SCAN+rVV10, 76 bound states moved by 0.06 eV on average (5% of the binding), and three were lower by 0.2 to 0.9 eV. 126 reactions' tops moved by 0.15 eV (13% of their mean distance from the gas's level): 12 were lower by 0.2 to 1.3 eV, and 14 higher by 0.2 to 1.0. So the fastest rate at 250 °C moved over a hundredfold on 17 of 75 faces. Both searches share their potentials and their rules for sites, and can miss the same path. These are calculated steps on ideal slabs, and no forecast of whether or where a film grows, even where the methods agree. A rule that we built on such steps called 22 of 50 published cases of selective deposition rightly (44%), where always saying “no selectivity” gets 25."], "members": [{"member": "amorphous HfO₂ with 6.7 OH per nm²", "r²SCAN+rVV10": -0.96, "rev-vdW-DF2": -0.76, "optB88-vdW": -1.05, "HSE06-D3(BJ)": -1.03}, {"member": "amorphous MoO₃ with 4.1 OH per nm² (a model of molybdenum's native oxide)", "r²SCAN+rVV10": -0.72, "rev-vdW-DF2": -0.56, "optB88-vdW": -0.77, "HSE06-D3(BJ)": -0.78}, {"member": "amorphous Ta₂O₅ with 4.7 OH per nm²", "r²SCAN+rVV10": -1.32, "rev-vdW-DF2": -1.13, "optB88-vdW": -1.34, "HSE06-D3(BJ)": -1.31}, {"member": "amorphous TiO₂ with 4.1 OH per nm²", "r²SCAN+rVV10": -1.03, "rev-vdW-DF2": -0.73, "optB88-vdW": -0.99, "HSE06-D3(BJ)": -1.03}, {"member": "amorphous WO₃ with 4.1 OH per nm² (a model of tungsten's native oxide)", "r²SCAN+rVV10": -0.64, "rev-vdW-DF2": -0.45, "optB88-vdW": -0.72, "HSE06-D3(BJ)": -0.76}, {"member": "bare C54-TiSi₂(001)", "r²SCAN+rVV10": -4.72, "rev-vdW-DF2": -4.39, "optB88-vdW": -4.5}, {"member": "bare Co(0001)", "r²SCAN+rVV10": -2.71, "rev-vdW-DF2": -2.31, "optB88-vdW": -2.4}, {"member": "bare Cu(111)", "r²SCAN+rVV10": -1.71, "rev-vdW-DF2": -1.18, "optB88-vdW": -1.34}, {"member": "bare Mo(110)", "r²SCAN+rVV10": -4.7, "rev-vdW-DF2": -4.09, "optB88-vdW": -4.1}, {"member": "bare Pt(111)", "r²SCAN+rVV10": -1.54, "rev-vdW-DF2": -1.12, "optB88-vdW": -1.22}, {"member": "bare TiN(100)", "r²SCAN+rVV10": -4.27, "rev-vdW-DF2": -3.55, "optB88-vdW": -3.8}, {"member": "bare W(110)", "r²SCAN+rVV10": -4.78, "rev-vdW-DF2": -4.27, "optB88-vdW": -4.31}, {"member": "bare cubic TaN(100), distorted", "note": "Our TaN(100) has only three planes, which may be too few. ", "r²SCAN+rVV10": -5.32, "rev-vdW-DF2": -4.65, "optB88-vdW": -4.88}, {"member": "wurtzite CoO(0001) with 5.7 bridging OH per nm² (a model of cobalt's native oxide)", "note": "On the cobalt oxide, rev-vdW-DF2 and optB88-vdW nearly close the slab's gap (to 0.1 and 0.2 eV, against 0.9 in r²SCAN+rVV10 and 2.6 in HSE06-D3(BJ)), so their values there deserve less trust. For two layers' loss by heat they put the products 0.4 to 1.1 eV (18 to 36%) below r²SCAN+rVV10's, where HSE06-D3(BJ) put them 0.3 eV above.", "r²SCAN+rVV10": -2.21, "rev-vdW-DF2": -1.98, "optB88-vdW": -2.2, "HSE06-D3(BJ)": -2.06}]}, {"quantity": "the energy of the fastest reaction's top on the layer with one molecule missing, from the reactants, in eV", "methods_and_checks": ["Plane-wave PAW DFT on slabs in the DFT code. Learned potentials proposed the structures, r²SCAN+rVV10 converged them, and any other method is a single point on those. Energies have no zero-point terms. Each member has the fastest of its searched reactions, by transition-state theory at 250 °C and 10 Pa, so the sort can change along the series. A product can fall back until its by-product leaves, or until a further step uses it up, which is assumed to take a second. An H atom that splits off an arriving molecule on a metal is assumed not to return. The layer is one packing in a small periodic cell, on an ideal slab, and a missing molecule repeats in every cell. A real layer has a range of gaps, and boundaries and dirt, and can spread aside to make room. A co-reactant can also change it, as by hydrolysing a silane's remaining ligands. So these numbers don't say whether a real film grows. No barrier in a layer has been checked against a measurement. Forty cases on layers were searched again, from another seed and with twice the effort. In r²SCAN+rVV10, 76 bound states moved by 0.06 eV on average (5% of the binding), and three were lower by 0.2 to 0.9 eV. 126 reactions' tops moved by 0.15 eV (13% of their mean distance from the gas's level): 12 were lower by 0.2 to 1.3 eV, and 14 higher by 0.2 to 1.0. So the fastest rate at 250 °C moved over a hundredfold on 17 of 75 faces. Both searches share their potentials and their rules for sites, and can miss the same path. These are calculated steps on ideal slabs, and no forecast of whether or where a film grows, even where the methods agree. A rule that we built on such steps called 22 of 50 published cases of selective deposition rightly (44%), where always saying “no selectivity” gets 25."], "members": [{"member": "amorphous HfO₂ with 6.7 OH per nm²", "note": "O–H* + MoO₂Cl₂ → O–MoO₂Cl* + HCl. Its top is a constrained structure, and no saddle.", "r²SCAN+rVV10": -0.99, "rev-vdW-DF2": -0.79, "optB88-vdW": -1.02, "HSE06-D3(BJ)": -1.21}, {"member": "amorphous MoO₃ with 4.1 OH per nm² (a model of molybdenum's native oxide)", "note": "O–H* + MoO₂Cl₂ → O–MoO₂Cl* + HCl. Its top is a constrained structure, and no saddle. Its products apart lie higher still.", "r²SCAN+rVV10": 0.0, "rev-vdW-DF2": 0.16, "optB88-vdW": -0.05, "HSE06-D3(BJ)": 0.21}, {"member": "amorphous Ta₂O₅ with 4.7 OH per nm²", "note": "O–H* + MoO₂Cl₂ → O–MoO₂Cl* + HCl.", "r²SCAN+rVV10": -0.11, "rev-vdW-DF2": -0.04, "optB88-vdW": -0.21, "HSE06-D3(BJ)": -0.24}, {"member": "amorphous TiO₂ with 4.1 OH per nm²", "note": "O–H* + MoO₂Cl₂ → O–MoO₂Cl* + HCl. Somewhere on its path other bonds changed too, or an inhibitor was pushed up.", "r²SCAN+rVV10": -0.89, "rev-vdW-DF2": -0.68, "optB88-vdW": -0.9, "HSE06-D3(BJ)": -1.06}, {"member": "amorphous WO₃ with 4.1 OH per nm² (a model of tungsten's native oxide)", "note": "O–H* + MoO₂Cl₂ → O–MoO₂Cl* + HCl.", "r²SCAN+rVV10": -0.16, "rev-vdW-DF2": 0.05, "optB88-vdW": -0.21, "HSE06-D3(BJ)": -0.26}, {"member": "bare C54-TiSi₂(001)", "note": "MoO₂Cl₂ → MoO₂Cl* + Cl*.", "r²SCAN+rVV10": -3.36, "rev-vdW-DF2": -3.18, "optB88-vdW": -3.27}, {"member": "bare Co(0001)", "note": "MoO₂Cl₂ → its products* (Mo–Cl parted). It's taken to have no barrier, which DFT didn't test."}, {"member": "bare Cu(111)", "note": "MoO₂Cl₂ → MoO₂Cl* + Cl*. Its top is a constrained structure, and no saddle. Somewhere on its path inhibitors have moved across the face, with no barrier calculated for that.", "r²SCAN+rVV10": -1.91, "rev-vdW-DF2": -1.34, "optB88-vdW": -1.48}, {"member": "bare Mo(110)", "note": "MoO₂Cl₂ → MoO₂Cl* + Cl*. Somewhere on its path other bonds changed too, or an inhibitor was pushed up.", "r²SCAN+rVV10": -4.26, "rev-vdW-DF2": -3.62, "optB88-vdW": -3.6}, {"member": "bare Pt(111)", "note": "MoO₂Cl₂ → MoO₂Cl* + Cl*. Its top is a constrained structure, and no saddle.", "r²SCAN+rVV10": -1.38, "rev-vdW-DF2": -0.93, "optB88-vdW": -1.04}, {"member": "bare TiN(100)", "note": "MoO₂Cl₂ → MoO₂Cl* + Cl*.", "r²SCAN+rVV10": -3.58, "rev-vdW-DF2": -2.83, "optB88-vdW": -3.16}, {"member": "bare W(110)", "note": "MoO₂Cl₂ → its products* (Mo–Cl parted). It's taken to have no barrier, which DFT didn't test."}, {"member": "bare cubic TaN(100), distorted", "note": "MoO₂Cl₂ → MoO₂Cl* + Cl*. It rises to its products. Our TaN(100) has only three planes, which may be too few. "}, {"member": "wurtzite CoO(0001) with 5.7 bridging OH per nm² (a model of cobalt's native oxide)", "note": "O–H* + MoO₂Cl₂ → O–MoO₂Cl* + HCl, where the product has changes beyond this equation (with the last product in the gas, 1 more Cl parted from the Mo). Somewhere on its path other bonds changed too, or an inhibitor was pushed up. On the cobalt oxide, rev-vdW-DF2 and optB88-vdW nearly close the slab's gap (to 0.1 and 0.2 eV, against 0.9 in r²SCAN+rVV10 and 2.6 in HSE06-D3(BJ)), so their values there deserve less trust. For two layers' loss by heat they put the products 0.4 to 1.1 eV (18 to 36%) below r²SCAN+rVV10's, where HSE06-D3(BJ) put them 0.3 eV above.", "r²SCAN+rVV10": -1.48, "rev-vdW-DF2": -1.35, "optB88-vdW": -1.53, "HSE06-D3(BJ)": -1.27}]}]}